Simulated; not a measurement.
{"series": "Adsorbed atoms at the B step (close-packed, with a triangular microfacet) on Al(111)", "what_changes": "the guest", "about": "These values are gathered from the members' own records, and the series may have further members that aren't given here. A pair of members is compared in the methods that have both. The methods disagree on it if two put it in opposite orders, each by more than any stated margin, and it's otherwise too close to tell if one is within that margin. Signs are counted likewise. A percentage is null where the mean size is within the margin. Agreement between methods doesn't show that they're right.", "quantities": [{"quantity": "the binding to the step, in eV", "methods_and_checks": ["Single points in VASP on PBEsol's structures, each stretched to the method's own bulk lattice, at 0 K and with no reconstruction. The k-mesh is about 1.7 times as dense each way as our usual one. The method missed our check of whether guests gather at steps: r²SCAN+rVV10 matched 27 of 29 observations on our usual k-mesh, but so does always guessing steps. The cell's size is the largest numerical error that we found. In PBEsol tests of guests on Cu, Mo and Ru, terraces about 1.5 times as wide moved the binding by 0.01 to 0.12 eV, which is 5 to 40% of those over 0.1 eV."], "members": [{"member": "C", "note": "The binding is unusually sensitive to the k-mesh.", "r²SCAN+rVV10": 0.3, "PBEsol": 0.21, "RPBE": 0.2}, {"member": "Cl", "r²SCAN+rVV10": 0.38, "PBEsol": 0.35, "RPBE": 0.35}, {"member": "F", "r²SCAN+rVV10": 0.4, "PBEsol": 0.37, "RPBE": 0.35}, {"member": "H", "r²SCAN+rVV10": 0.25, "PBEsol": 0.16, "RPBE": 0.33}, {"member": "N", "r²SCAN+rVV10": 0.16, "PBEsol": 0.18, "RPBE": 0.09}, {"member": "O", "r²SCAN+rVV10": -0.1, "PBEsol": -0.06, "RPBE": -0.04}], "agreement": {"margin": 0.05, "all methods": {"on_each_member's_sign": {"agree": 5, "disagree": 0, "too_close_to_tell": 1}, "on_each_pair's_order": {"agree": 9, "disagree": 0, "too_close_to_tell": 6}}, "PBEsol against r²SCAN+rVV10": {"on_each_member's_sign": {"agree": 6, "disagree": 0}, "on_each_pair's_order": {"agree": 11, "disagree": 0, "too_close_to_tell": 4}, "mean_difference": -0.03, "mean_absolute_difference_as_percent_of_the_mean_size": 18.9, "mean_absolute_difference_in_changes_between_members_as_percent_of_their_mean_size": 30.5}, "RPBE against r²SCAN+rVV10": {"on_each_member's_sign": {"agree": 5, "disagree": 0, "too_close_to_tell": 1}, "on_each_pair's_order": {"agree": 11, "disagree": 0, "too_close_to_tell": 4}, "mean_difference": -0.0183, "mean_absolute_difference_as_percent_of_the_mean_size": 24.5, "mean_absolute_difference_in_changes_between_members_as_percent_of_their_mean_size": 40.8}}}]}